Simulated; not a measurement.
{"material": "F-43m ZnTe(110) on Pnma LaLuO₃(001)", "family": "junctions of semiconductors and insulators", "design": {"substrate": "LaLuO3", "film": "ZnTe", "fit": 1}, "method": "One abrupt interface between two stoichiometric slabs in vacuum, at 0 K, with the film strained to the substrate. Indices are on the axes of each space group's standard setting. Each crystal was relaxed beforehand in r²SCAN+rVV10 in VASP. The learned potential PET-MAD ranked its faces and endings, and with D3 chose the arrangement, and but for magnetic metals and some other magnets set the film's thinning and inner displacements and each slab's far face, which DFT holds as they are. r²SCAN+rVV10 in our DFT code (PAW, 480 eV, dipole correction) relaxed up to 6 Å on each side of the interface, and the same atoms of each slab alone, for up to three pairs of endings. The values are those of the pair with the highest work of separation less the cost of its two cuts, which is the potential's less what the bare slabs gain in DFT. Band edges are those of the unstrained bulk crystals in HSE06, plus any spin–orbit shift from r²SCAN in VASP, lined up by the atoms' potentials in each slab's middle, and followed to the interface along any field there.", "check_against_measurements": {"summary": "The valence offsets were compared with published measurements on 103 pairs, whatever face was measured, and the conduction offsets on 40, many of them derived from measured gaps. They were 0.91 and 0.93 eV off (root mean square). Half of the valence offsets were within 0.38 eV, but 19 missed by over 1 eV, and the worst by 3.9 eV. Sorted afterwards, those with a face that is said to be made neutral by a partly filled plane, or with a warning of a field, did no better than predicting no change, and those with a gap of over 6 eV were about 1.2 eV off. The work and the dipole are unchecked. About a fifth of the library was added after this comparison: most of its magnets, ordered alloys and semimetals, every crystal of over 24 atoms, and those with Pr, Nd or a noble gas.", "properties": {"valence offset": {"bar": "missed, with a mean error in a change of 0.92 eV, against a bar of 0.35 and 1.76 for predicting no change", "least_change_taken_as_resolved": "0.95 eV"}, "conduction offset": {"bar": "missed, with a mean error in a change of 0.70 eV, against a bar of 0.35 and 1.42 for predicting no change", "least_change_taken_as_resolved": "0.95 eV"}}}, "known_limit": "Where our DFT code holds a lanthanide's 4f shell in the core, it uses pslibrary's PAW files with an added f projector. That projector was set by agreement with VASP, so a repeat in VASP isn't wholly independent. Our DFT code often warns that a k-mesh, which is shifted off Γ, lacks the crystal's symmetry. For 107 bulk crystals with that warning, the HSE06 gaps were within 0.1 eV of VASP's. Its effect on the slabs is untested.", "warnings": ["The 4f electrons of Lu are held in the core, as for a trivalent atom, by pslibrary's PAW files with an added f projector that was set by agreement with VASP.", "Nothing tests how far the two crystals would react in time, or whether this interface could be grown. Other faces, endings or oxygen contents can give very different values."], "substrate": {"formula": "LaLuO3", "space_group": "Pnma", "lattice_lengths_A": [5.956, 8.295, 5.778], "face": "(001)", "cells_in_the_ending": 1, "outer_planes_before_relaxing": "O₂, O at 0.5 Å, La₂Lu₂ at 1.1 Å, O at 1.8 Å", "on_the_relaxed_bare_face": "each element's outermost atom lies at a depth of 0.0 Å for O, 0.7 Å for La and 0.9 Å for Lu", "hse06_gap_eV": 6.56, "r2scan_rvv10_gap_without_spin_orbit_coupling_eV": 5.11, "spin_orbit_coupling_included": true, "bare_ionisation_energy_eV": 6.12, "bare_electron_affinity_eV": -0.43}, "film": {"formula": "ZnTe", "space_group": "F-43m", "lattice_lengths_A": [6.085, 6.085, 6.085], "face": "(110)", "cells_in_the_ending": 1, "outer_planes_before_relaxing": "ZnTe, ZnTe at 2.2 Å", "on_the_relaxed_bare_face": "each element's outermost atom lies at a depth of 0.0 Å for Te and 0.8 Å for Zn", "note": "The lattice lengths are the unstrained crystal's, and the bare levels the strained film's.", "hse06_gap_eV": 2.03, "r2scan_rvv10_gap_without_spin_orbit_coupling_eV": 1.83, "spin_orbit_coupling_included": true, "bare_ionisation_energy_eV": 5.34, "bare_electron_affinity_eV": 3.31}, "fit": "2 cells of ZnTe(110) on 1 of LaLuO₃(001), with [001] along [100], in 49.4 Å² and 106 atoms; the film is strained by −2.1% and −3.6% in the plane and +2.1% along its normal", "values": {"valence_offset_eV": 2.07, "conduction_offset_eV": -2.45, "work_of_separation_J_per_m2": 1.22, "shortest_distance_across_A": 1.95, "interface_dipole_eV": 1.29, "alignment": "straddling (type I), with the lower conduction edge in ZnTe and the higher valence edge in ZnTe"}, "standard_errors": {}, "definitions": {"valence_offset_eV": "The film's valence edge less the substrate's.", "conduction_offset_eV": "The film's conduction edge less the substrate's.", "work_of_separation_J_per_m2": "The energy to part the interface into two relaxed slabs, with the film still strained.", "shortest_distance_across_A": "The shortest distance between an atom of the substrate and one of the film.", "interface_dipole_eV": "How far joining raises the film's levels against the substrate's, from where a common vacuum level puts them."}, "search": ["the learned potential PET-MAD, with D3's dispersion, relaxed 32 placings, and has a work of separation of 1.25 J/m² for this one", "LaLuO₃ ends, before relaxing and in one cell of its face, in O₂, O at 0.5 Å, La₂Lu₂ at 1.1 Å, O at 1.8 Å", "ZnTe ends, before relaxing and in one cell of its face, in ZnTe, ZnTe at 2.2 Å"], "other_endings": [], "bonding": "shortest distance across 1.95 Å (Zn–O, the film's atom first); contacts within 1.17 times their covalent radii and 0.7 Å of both atoms' shortest: Zn–O 4.0 per nm² at 1.95 Å, Te–La 4.0 per nm² at 3.43–3.50 Å, Te–Lu 8.1 per nm² at 3.58–3.66 Å", "structure": {"cell_A": [[5.956, 0.0, 0.0], [0.0, 8.295, 0.0], [0.0, 0.0, 51.84]], "symbols": "O O O La Lu Lu La O O O O O O La Lu Lu La O O O O O O La Lu Lu La O O O O O O La Lu Lu La O O O O O O La Lu Lu La O O O O O O La Lu Lu La O O O O O O La Lu Lu La O O O Zn Te Zn Te Zn Te Zn Te Zn Te Zn Te Zn Te Zn Te Zn Te Zn Te Zn Te Zn Te Zn Te Zn Te Zn Te Zn Te Zn Te Zn Te", "substrate_atoms": 70, "positions_from_the_learned_potential_A": [[2.16, 3.97, 6.57], [2.16, 0.17, 6.57], [0.39, 6.22, 6.97], [3.18, 2.07, 7.32], [0.2, 8.27, 7.45], [0.2, 4.17, 7.44], [2.84, 6.22, 7.15], [5.61, 2.07, 7.66], [4.22, 4.7, 8.51], [4.22, 7.74, 8.51], [1.04, 4.44, 9.32], [1.04, 7.99, 9.33], [2.7, 2.07, 9.58], [5.63, 6.22, 10.15], [3.0, 8.28, 10.25], [3.0, 4.16, 10.25], [0.31, 2.07, 10.38], [3.26, 6.22, 10.95], [4.75, 3.59, 11.43], [4.75, 0.56, 11.43], [1.8, 3.64, 12.03], [1.8, 0.51, 12.03], [0.28, 6.22, 12.49], [3.27, 2.07, 13.08], [0.0, 0.0, 13.16], [0.0, 4.15, 13.16], [2.69, 6.22, 13.24], [5.67, 2.07, 13.83], [4.15, 4.66, 14.29], [4.15, 7.78, 14.29], [1.18, 4.66, 14.92], [1.18, 7.78, 14.92], [2.7, 2.07, 15.38], [5.67, 6.22, 15.97], [2.98, 0.0, 16.05], [2.98, 4.15, 16.05], [0.29, 2.07, 16.13], [3.26, 6.22, 16.72], [4.78, 3.64, 17.18], [4.78, 0.51, 17.18], [1.8, 3.64, 17.81], [1.8, 0.51, 17.81], [0.28, 6.22, 18.26], [3.27, 2.07, 18.86], [0.0, 0.0, 18.94], [0.0, 4.15, 18.94], [2.69, 6.22, 19.02], [5.67, 2.07, 19.61], [4.15, 4.66, 20.07], [4.15, 7.78, 20.07], [1.27, 4.67, 20.64], [1.26, 7.78, 20.65], [2.72, 2.07, 21.23], [5.68, 6.22, 21.69], [3.0, 8.29, 21.86], [3.0, 4.14, 21.85], [0.28, 2.06, 21.93], [3.22, 6.22, 22.55], [5.05, 4.0, 22.67], [5.05, 0.13, 22.67], [1.94, 3.68, 23.79], [1.93, 0.47, 23.78], [0.38, 6.22, 24.1], [3.14, 2.07, 25.1], [5.9, 8.29, 24.58], [5.9, 4.14, 24.58], [2.81, 6.2, 24.77], [5.34, 2.07, 24.48], [4.04, 4.37, 25.74], [4.04, 8.05, 25.74], [5.43, 4.11, 44.49], [0.73, 6.18, 45.27], [1.94, 6.18, 42.94], [3.52, 4.11, 42.79], [4.97, 4.1, 40.61], [0.57, 6.18, 40.67], [1.97, 6.17, 38.45], [3.52, 4.1, 38.45], [4.95, 4.1, 36.25], [0.54, 6.17, 36.25], [1.97, 6.17, 34.06], [3.52, 4.1, 34.06], [4.94, 4.1, 31.88], [0.51, 6.18, 31.88], [1.98, 6.19, 29.74], [3.51, 4.1, 29.68], [4.88, 4.26, 27.5], [0.72, 6.2, 27.47], [5.43, 8.26, 44.49], [0.73, 2.04, 45.27], [1.94, 2.04, 42.94], [3.52, 8.26, 42.79], [4.97, 8.25, 40.61], [0.57, 2.03, 40.67], [1.97, 2.03, 38.45], [3.52, 8.25, 38.45], [4.95, 8.25, 36.25], [0.54, 2.03, 36.25], [1.97, 2.03, 34.06], [3.52, 8.25, 34.06], [4.94, 8.27, 31.88], [0.55, 2.04, 31.85], [1.91, 2.04, 29.63], [3.51, 8.28, 29.68], [4.87, 8.13, 27.5], [0.54, 2.05, 27.4]], "relaxed_positions_A": [[2.16, 3.97, 6.57], [2.16, 0.17, 6.57], [0.39, 6.22, 6.97], [3.18, 2.07, 7.32], [0.2, 8.27, 7.45], [0.2, 4.17, 7.44], [2.84, 6.22, 7.15], [5.61, 2.07, 7.66], [4.22, 4.7, 8.51], [4.22, 7.74, 8.51], [1.04, 4.44, 9.32], [1.04, 7.99, 9.33], [2.7, 2.07, 9.58], [5.63, 6.22, 10.15], [3.0, 8.28, 10.25], [3.0, 4.16, 10.25], [0.31, 2.07, 10.38], [3.26, 6.22, 10.95], [4.75, 3.59, 11.43], [4.75, 0.56, 11.43], [1.8, 3.64, 12.03], [1.8, 0.51, 12.03], [0.28, 6.22, 12.49], [3.27, 2.07, 13.08], [0.0, 0.0, 13.16], [0.0, 4.15, 13.16], [2.69, 6.22, 13.24], [5.67, 2.07, 13.83], [4.15, 4.66, 14.29], [4.15, 7.78, 14.29], [1.18, 4.66, 14.92], [1.18, 7.78, 14.92], [2.7, 2.07, 15.38], [5.67, 6.22, 15.97], [2.98, 0.0, 16.05], [2.98, 4.15, 16.05], [0.29, 2.07, 16.13], [3.26, 6.22, 16.72], [4.78, 3.64, 17.18], [4.78, 0.51, 17.18], [1.8, 3.64, 17.81], [1.8, 0.51, 17.81], [0.28, 6.22, 18.26], [3.27, 2.07, 18.86], [0.0, 0.0, 18.94], [0.0, 4.15, 18.94], [2.69, 6.22, 19.02], [5.67, 2.07, 19.61], [4.15, 4.66, 20.07], [4.15, 7.78, 20.07], [1.26, 4.64, 20.65], [1.26, 7.81, 20.65], [2.75, 2.07, 21.26], [5.68, 6.22, 21.69], [3.0, 8.29, 21.85], [3.0, 4.15, 21.85], [0.27, 2.07, 21.92], [3.2, 6.22, 22.52], [5.02, 4.01, 22.68], [5.02, 0.13, 22.68], [1.94, 3.7, 23.78], [1.94, 0.44, 23.77], [0.35, 6.22, 24.11], [3.15, 2.07, 25.05], [5.9, 8.3, 24.56], [5.9, 4.14, 24.56], [2.82, 6.22, 24.75], [5.39, 2.07, 24.48], [4.06, 4.36, 25.74], [4.06, 8.07, 25.74], [5.46, 4.13, 44.51], [0.76, 6.21, 45.29], [1.97, 6.2, 42.97], [3.54, 4.13, 42.81], [4.99, 4.12, 40.63], [0.59, 6.2, 40.7], [1.99, 6.19, 38.47], [3.54, 4.12, 38.47], [4.97, 4.12, 36.28], [0.56, 6.2, 36.28], [1.99, 6.19, 34.08], [3.54, 4.12, 34.08], [4.97, 4.11, 31.88], [0.55, 6.2, 31.9], [1.99, 6.2, 29.73], [3.53, 4.11, 29.69], [4.91, 4.24, 27.5], [0.71, 6.2, 27.47], [5.46, 8.28, 44.51], [0.76, 2.06, 45.29], [1.97, 2.06, 42.97], [3.54, 8.28, 42.81], [4.99, 8.27, 40.63], [0.59, 2.05, 40.7], [1.99, 2.05, 38.47], [3.54, 8.27, 38.47], [4.97, 8.27, 36.28], [0.56, 2.05, 36.28], [1.99, 2.05, 34.08], [3.54, 8.27, 34.08], [4.97, 8.28, 31.88], [0.57, 2.05, 31.89], [1.92, 2.05, 29.64], [3.53, 8.29, 29.69], [4.91, 8.17, 27.49], [0.58, 2.06, 27.41]], "largest_force_eV_per_A": 0.009}, "run_times": ["structure search with the learned potential PET-MAD and D3 (106 atoms): 234 s on 16 vCPUs (AMD EPYC).", "r²SCAN+rVV10 potentials and edges of a bulk crystal in our DFT code (20 atoms): 13 s on 16 vCPUs (AMD EPYC).", "HSE06 band edges of a bulk crystal in our DFT code (20 atoms): 108 s on 60 vCPUs (AMD EPYC).", "r²SCAN+rVV10 potentials and edges of a bulk crystal in our DFT code (2 atoms): 4 s on 16 vCPUs (AMD EPYC).", "HSE06 band edges of a bulk crystal in our DFT code (2 atoms): 26 s on 16 vCPUs (Intel Xeon).", "r²SCAN+rVV10 relaxation of a slab in our DFT code, 2 runs (70 to 106 atoms): 251 to 2,790 s each on 16 vCPUs (Intel Xeon).", "r²SCAN+rVV10 single point of a slab in our DFT code, 2 runs (70 to 106 atoms): 145 to 1,012 s each on 16 vCPUs (Intel Xeon).", "r²SCAN+rVV10 relaxation of a slab in our DFT code (36 atoms): 56 s on 16 vCPUs (Intel Xeon).", "r²SCAN+rVV10 single point of a slab in our DFT code (36 atoms): 28 s on 16 vCPUs (AMD EPYC)."]}